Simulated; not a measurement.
{"property": "local vibrational modes of a defect", "host": "wurtzite GaN", "formula": "GaN", "defect": "As on a site of N paired with B on a site of Ga", "symbol": "As_N–B_Ga", "charge": "0", "space_group_of_the_host": "P6_3mc", "series": ["Local modes of B on a site of Ga paired with another defect, in wurtzite GaN", "Local modes of As_N–B_Ga in wurtzite GaN, by charge", "Local modes of As_N–B_Ga(0) across hosts"], "method": "Every value is calculated by DFT, and not measured, in the plane-wave PAW program VASP 6.6.1, and is in the meta-GGA r²SCAN unless it's under another method's name. The cell has 72 sites, on the lattice of r²SCAN in our DFT code, with one mean-value k-point, a cutoff of 500 eV and the PAW files As_GW, B_GW, Ga_d_GW and N_GW_new. Each run began with a rough one in PBEsol. The form and spin that it starts from were the lowest at this charge in HSE06, in a search of many sites, shapes and spins in our DFT code, on an earlier build, in which this charge is stable for some Fermi levels. That leaves out states whose carrier spreads into the host's bands. Such a search misses a lower form in about 4% of cases. r²SCAN relaxed that start, and moved the light atom (B#1) by ±0.02 Å along three axes. The other force constants began as the perfect supercell's in r²SCAN, with guessed springs for new bonds. Those that a local mode needs were then calculated, by further moves along it, until at least 95% of it lay along calculated moves. That analysis is by our own code. To compare methods, the screened hybrid HSE06 and the GGAs PBEsol and RPBE were each set to relax the defect in that cell, and to move it there along the highest of those modes, up to three (only the highest of a degenerate set), allowing for a small change in their shape. All keep that one lattice. Each method's own would change its values. There is no dispersion term, spin–orbit coupling, temperature or zero-point expansion of the lattice.", "lab_check": "For modes of heavier atoms, r²SCAN passed a check against 45 measured lines in semiconductors, with none in an oxide. It found no mode for one. Its harmonic values of the rest were 2.0% off on average and 9% at worst, and its changes between defects in one host were 8% off, with the right sign in 269 of the 270 that were over 3%. HSE06 was about 2% off, and PBEsol and RPBE 3 to 4% too low. Over both H and heavier atoms, 45 isotope shifts were 4.6% off. Most of the measured lines were read in abstracts, reviews and tables, and no mode in a gap of the host's bands was among them.", "known_error": "In 95 defects in oxides, nitrides and other crystals with wide gaps, a cell of about twice this size changed local modes by 0.5% on average and 2.6% at most, but for one that relaxed otherwise. A 2×2×2 k-mesh changed those of about 120 defects by 0.2% on average and 3% at most. Harder PAW files at 950 eV changed 115 defects' modes by 0.5% on average and 7% at most. Moving every atom changed three defects' by at most 0.2%. A mode near a band's edge can count as local in one cell and not in another, and one can be missed if it's weakly localised, above all in a gap, or if it lies mostly on a displaced neighbour. Under 1,000 cm⁻¹ HSE06's values, which come from its forces, are now and then rough. ", "definitions": "A local mode here lies outside the perfect crystal's phonon bands (over 1% above their top, or in a gap and 2.5% clear of them), and has at least 30% of its kinetic energy on the light atoms and their neighbours. The defect's other atoms may have modes of their own, which are given apart, and only where they were calculated and lie over 2% above the bands. The point group is that of the atoms within about 3 Å of the defect, to 0.05 Å. Modes that it makes degenerate are given as one, at their mean, since the cell's shape and its k-points can split them, and can lower the point group too. Wavenumbers are harmonic unless they're called anharmonic, and are for each element's commonest isotope. Whether a mode shows in infrared absorption or Raman scattering isn't calculated. A light atom's force constants and own wavenumbers are with every other atom held, along its three principal axes, and aren't lines of a spectrum. Its quartiles are those of the wavenumbers among which its kinetic energy along that axis is shared once all atoms move. Inside the host's bands these are rough, since they rest mostly on the perfect crystal's force constants, and are no sharp lines. A small v is a vacancy.", "structure_in_r²SCAN": {"shape": "One As lies on a 4-fold site of N, with 1 B at 2.02 Å, 3 Ga at 2.28 Å and 3 N at 2.88 to 2.89 Å. One B lies on a 4-fold site of Ga, with 3 N at 1.63 to 1.64 Å and 1 As at 2.02 Å. Those two atoms are 2.02 Å apart.", "point_group": "Cs", "atoms_Å": {"B#1": "0.000 0.000 0.000", "N#2": "1.229 -0.872 -0.620", "N#3": "-0.145 1.501 -0.620", "N#4": "-0.160 -0.086 1.635", "As#5": "-1.645 -0.954 -0.692", "Ga#6": "-1.838 -1.052 -2.960", "Ga#7": "-1.825 -3.123 -0.014"}, "largest_force_left_eV/Å": 0.007}, "electrons_in_r²SCAN": {"net_spin_μB": 0, "least_gap_within_one_spin_at_the_k_point_eV": 3.21, "energies_of_other_net_spins_above_it_unrelaxed_eV": {"2 μB": 3.23}}, "top_of_the_host's_phonon_bands_in_r²SCAN": "742 cm⁻¹, from the force constants of a perfect cell of 156 sites. Those lack the long-range field of the longest longitudinal optical waves, which may lie higher, or in a gap. Without that field a gap among the optical bands can also close, and a mode in it then isn't listed.", "local_modes": [{"r²SCAN_wavenumber_cm⁻¹": 837, "degeneracy": 1, "lies": "13% above the host's phonon bands", "shares_of_its_kinetic_energy": {"B#1": 0.67, "N#2": 0.09, "N#3": 0.09, "N#4": 0.07}, "moves_for_a_longest_of_1": {"B#1": "0.83 0.47 0.31", "N#2": "-0.27 -0.15 -0.10", "N#3": "-0.26 -0.15 -0.10", "N#4": "-0.23 -0.13 -0.09"}, "changes_of_bonds_with_those_moves": {"B#1–N#2": -0.34, "B#1–N#3": -0.32, "B#1–N#4": -0.26, "B#1–As#5": 1.04}, "direction_of_B#1's_move": "72° from the c axis", "isotopes_in_r²SCAN": [{"change": "¹⁰B in place of ¹¹B at B#1", "wavenumber_cm⁻¹": 865, "shift_cm⁻¹": 28.3}], "by_method_cm⁻¹": {"r²SCAN": 837, "HSE06": 856, "PBEsol": 820, "RPBE": 828}, "methods'_range_as_%_of_their_mean": 4.3}, {"r²SCAN_wavenumber_cm⁻¹": 760, "degeneracy": 1, "lies": "2% above the host's phonon bands, but so near them that the longest longitudinal optical waves, which the cell lacks, may reach it", "shares_of_its_kinetic_energy": {"B#1": 0.34, "N#4": 0.17, "N#3": 0.07, "N#2": 0.07}, "moves_for_a_longest_of_1": {"B#1": "0.48 -0.87 0.05", "N#2": "-0.30 0.22 -0.15", "N#3": "-0.02 0.40 0.10", "N#4": "-0.32 0.54 -0.02"}, "changes_of_bonds_with_those_moves": {"B#1–N#2": -1.1, "B#1–N#3": 1.19}, "direction_of_B#1's_move": "87° from the c axis", "isotopes_in_r²SCAN": [{"change": "¹⁰B in place of ¹¹B at B#1", "wavenumber_cm⁻¹": 774, "shift_cm⁻¹": 14.0}, {"change": "¹⁵N in place of ¹⁴N at N#4", "wavenumber_cm⁻¹": 756, "shift_cm⁻¹": -3.7}], "by_method_cm⁻¹": {"r²SCAN": 760, "HSE06": 778, "PBEsol": 757, "RPBE": 770}, "methods'_range_as_%_of_their_mean": 2.7}, {"r²SCAN_wavenumber_cm⁻¹": 450, "degeneracy": 1, "lies": "in the gap between the host's phonon bands, from 342 to 538 cm⁻¹", "shares_of_its_kinetic_energy": {"N#2": 0.28, "N#3": 0.25, "B#1": 0.25, "N#4": 0.05}, "moves_for_a_longest_of_1": {"B#1": "0.51 -0.86 -0.02", "N#2": "0.40 -0.85 -0.01", "N#3": "0.53 -0.73 -0.02", "N#4": "0.21 -0.34 -0.03", "As#5": "-0.03 0.05 0.00"}, "changes_of_bonds_with_those_moves": {"B#1–N#3": 0.12}, "direction_of_B#1's_move": "89° from the c axis", "isotopes_in_r²SCAN": [{"change": "¹⁰B in place of ¹¹B at B#1", "wavenumber_cm⁻¹": 455, "shift_cm⁻¹": 4.8}], "by_method_cm⁻¹": {"r²SCAN": 450, "HSE06": 448, "PBEsol": 433, "RPBE": 442}, "methods'_range_as_%_of_their_mean": 3.8}, {"r²SCAN_wavenumber_cm⁻¹": 432, "degeneracy": 1, "lies": "in the gap between the host's phonon bands, from 342 to 538 cm⁻¹", "shares_of_its_kinetic_energy": {"N#4": 0.26, "B#1": 0.24, "N#2": 0.16, "N#3": 0.15}, "moves_for_a_longest_of_1": {"B#1": "0.33 0.22 -0.92", "N#2": "0.20 0.09 -0.69", "N#3": "0.15 0.17 -0.67", "N#4": "0.46 0.27 -0.75", "As#5": "-0.03 -0.02 0.04"}, "changes_of_bonds_with_those_moves": {"B#1–N#2": -0.11, "B#1–N#3": -0.13, "B#1–N#4": 0.16}, "direction_of_B#1's_move": "23° from the c axis", "isotopes_in_r²SCAN": [{"change": "¹⁰B in place of ¹¹B at B#1", "wavenumber_cm⁻¹": 436, "shift_cm⁻¹": 4.6}]}, {"r²SCAN_wavenumber_cm⁻¹": 354, "degeneracy": 1, "lies": "in the gap between the host's phonon bands, from 342 to 538 cm⁻¹", "motion": "It's mostly a motion of other atoms, with under a tenth of its kinetic energy on B#1.", "shares_of_its_kinetic_energy": {"As#5": 0.4, "Ga#6": 0.27, "Ga#7": 0.09}, "moves_for_a_longest_of_1": {"B#1": "0.01 -0.03 -0.09", "N#2": "0.09 -0.04 -0.01", "N#3": "0.05 0.07 -0.04", "N#4": "-0.10 -0.07 -0.15", "As#5": "0.20 0.25 -0.95", "Ga#6": "0.07 0.03 0.86", "Ga#7": "-0.04 -0.46 0.15"}}], "light_atoms_in_r²SCAN": [{"atom": "B#1", "neighbours_Å": {"N#2": 1.629, "N#3": 1.631, "N#4": 1.645, "As#5": 2.024}, "principal_axes": [{"axis": "-0.82 -0.47 -0.32", "force_constant_eV/Å²": 23.3, "own_wavenumber_cm⁻¹": 759, "quartiles_cm⁻¹": [670, 840, 840]}, {"axis": "-0.50 0.87 0.00", "force_constant_eV/Å²": 15.6, "own_wavenumber_cm⁻¹": 621, "quartiles_cm⁻¹": [450, 620, 760]}, {"axis": "-0.28 -0.16 0.95", "force_constant_eV/Å²": 14.8, "own_wavenumber_cm⁻¹": 605, "quartiles_cm⁻¹": [430, 620, 750]}]}], "bonds_by_method_Å": {"mean from B#1 to N#2, N#3 and N#4": {"r²SCAN": 1.635, "HSE06": 1.633, "PBEsol": 1.629, "RPBE": 1.623}}, "host_crystal": {"primitive_cell_Å": ["3.1839 0.0000 0.0000", "-1.5920 2.7574 0.0000", "0.0000 0.0000 5.1846"], "supercell_matrices": {"72 sites": [[-2, 1, 1], [2, -1, 1], [3, 3, 1]]}}, "run_times": ["r²SCAN relaxation, force constants and local modes, in VASP, in the small cell (72 atoms): 3,846 s on 16 vCPUs (AMD EPYC).", "HSE06 relaxation and displacements, in VASP, in the small cell (72 atoms): 2,577 s on 32 vCPUs (Intel Xeon).", "PBEsol relaxation and displacements, in VASP, in the small cell (72 atoms): 663 s on 16 vCPUs (AMD EPYC).", "RPBE relaxation and displacements, in VASP, in the small cell (72 atoms): 464 s on 16 vCPUs (AMD EPYC).", "r²SCAN single point at another spin, in VASP, in the small cell (72 atoms): 187 s on 16 vCPUs (Intel Xeon)."]}